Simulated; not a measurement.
{"formula": "TiPtIn2", "space_group": "Cmcm", "property": "plasma frequency and Fermi velocity", "method": {"name": "r²SCAN", "program": "The DFT code and BoltzTraP2 26.3.1", "known_error": "In our tests on 28 metals, its plasma frequencies missed the measured ones by 13% in the median and were mostly too high, most of all in the magnets Fe and FeSn, at 1.7 and 2.6 times the measured."}, "notes": ["BoltzTraP2 interpolated the bands from 312 irreducible k-points. The sums over the Fermi surface are at 300 K, without spin–orbit coupling. The plasma frequency is Drude's, unscreened. All electrons are taken to have one mean free path λ, which isn't calculated. Correlations that make electrons heavier are left out.", "These are the figures of the magnetic order that is given, and can change much with that order.", "The remaining notes are on the crystal's structure and ground state.", "r²SCAN can give a metal moments that are too large, or that the real one lacks, and can choose the wrong order."], "caution": "The crystal's structure or ground state is in some doubt; see the notes after the results.", "structure": {"cell": {"a": 4.633, "b": 10.975, "c": 6.204}, "sites": [["Ti", "4c", 0, 0.0771, 0.25], ["Pt", "4c", 0, 0.8516, 0.25], ["In", "8f", 0, 0.3602, 0.0115]], "relaxed_in": "r²SCAN", "starting_structure": "a guess, made by putting other elements into a known structure and scaling its cell"}, "values": {"plasma_frequency_eV": 2.66, "rms_fermi_velocity_1e5_m_per_s": 4.24, "resistivity_times_mean_free_path_1e-16_ohm_m2": 31.6, "lowest_plasma_frequency_eV": 2.16, "highest_plasma_frequency_eV": 3.34, "resistivity_times_mean_free_path_along_best_axis_1e-16_ohm_m2": 21.4, "resistivity_times_mean_free_path_along_worst_axis_1e-16_ohm_m2": 50.8}, "ground_state": {"method": "r²SCAN", "program": "dft", "energy_above_hull_meV_per_atom": 195, "magnetic_order": "antiferromagnetic"}, "notes_on_the_results": {"notes": ["The plasma frequency is 3.34 eV along a, 2.30 along c and 2.16 along b, with a root mean square of 2.66. On their own k-mesh, these sums have 0.30 states per eV and atom at the Fermi level.", "The resistivity times λ is 21.4 × 10⁻¹⁶ Ω m² along a, 35.2 along c and 50.8 along b, with a harmonic mean of 31.6.", "The remaining notes are on the crystal's structure and ground state.", "The crystal's relaxation moved far from the starting structure.", "Started from a learned potential's guess instead, DFT relaxes the crystal into another form, with space group Cmcm and 19.09 Å³ per atom, which is 44 meV per atom lower, and which the energy above the hull doesn't count."]}, "run_times": {"this_property": ["r²SCAN single point with band energies, 5 runs (16 atoms, 336 k-points, spin-polarised): from 30 s (bands at 54 k-points) to 83 s (bands at 320 k-points) on 16 vCPUs (AMD EPYC), summing to 4.8 min.", "BoltzTraP2, band interpolation and Boltzmann transport, 3 runs (16 atoms, 16 bands): from 4 s (54 irreducible k-points) to 6 s (312 irreducible k-points) on 4 vCPUs (Intel Xeon), summing to 15 s.", "Together these used 77 vCPU-minutes."]}}